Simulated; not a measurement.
{"material": "I4/mcm Fe₂B(101) on Pnma Ca₂GeO₄(100)", "family": "metals on semiconductors and insulators", "design": {"substrate": "Ca2GeO4", "film": "Fe2B", "fit": 1}, "method": "One abrupt interface between two stoichiometric slabs in vacuum, at 0 K, with the film strained to the substrate. Indices are on the axes of each space group's standard setting. Each crystal was relaxed beforehand in r²SCAN+rVV10 in VASP. The learned potential PET-MAD ranked its faces and endings, and with D3 chose the arrangement, and but for magnetic metals and some other magnets set the film's thinning and inner displacements and each slab's far face, which DFT holds as they are. r²SCAN+rVV10 in our DFT code (PAW, 480 eV, dipole correction) relaxed up to 6 Å on each side of the interface, and the same atoms of each slab alone, for up to three pairs of endings. The values are those of the pair with the highest work of separation less the cost of its two cuts, which is the potential's less what the bare slabs gain in DFT. Band edges are those of the unstrained bulk crystals in HSE06, plus any spin–orbit shift from r²SCAN in VASP, lined up by the atoms' potentials in each slab's middle, and followed to the interface along any field there.", "check_against_measurements": {"summary": "The barriers were compared with published measurements on 249 pairs, whatever face was measured and with a pair's two barriers related by its measured gap, and were 0.45 eV off for electrons and 0.53 for holes (root mean square), with the largest misses on wide gaps. Their differences between two substrates under one metal beat predicting none, though for electrons only narrowly without the gaps of over 5 eV, but those between two metals on one substrate didn't: they were 0.44 eV off against 0.38, though 70% of those measured at 0.2 eV or more had the right sign. The works were compared with those of 62 pairs, mostly from liquid drops on ceramics or glass and then raised by 28% (the median by which the solid metals' calculated surface energies exceed their liquids' measured surface tensions), and were 0.76 J/m² too high on average, most of all on nitrides, SiC and diamond, and their differences were worse than predicting none (1.04 against 0.54 J/m²). The dipole is unchecked. Where two metals' barriers were calculated to differ by 0.65 eV or more, the measured difference was typically a third of that, so a ranking of metals is the calculation's, and may not hold in real contacts. The 25 electron barriers that were calculated at 0.6 eV or less, with 1.5 eV or more for holes, were 0.5 eV too low on average. About a fifth of the library was added after this comparison: most of its magnets, ordered alloys and semimetals, every crystal of over 24 atoms, and those with Pr, Nd or a noble gas. Eleven electron barriers with those metals, seven of them Cr's, were then 0.77 eV off, or 0.43 without Cr on BN, which was 2.2 eV too low. Three more were stopped unfinished.", "properties": {"electron barrier": {"bar": "missed, with an error in a change of substrate of 0.63 eV, against a bar of 0.40 and 1.31 for predicting no change", "least_change_taken_as_resolved": "0.65 eV"}, "hole barrier": {"bar": "missed, with an error in a change of substrate of 0.80 eV, against a bar of 0.40 and 1.71 for predicting no change", "least_change_taken_as_resolved": "0.8 eV"}}, "failed": {"a barrier's change between two metals on one substrate": "an error of 0.44 eV, against a bar of 0.40 and 0.38 for predicting no change", "work of separation": "an error in a change of 1.04 J/m², against a bar of 0.45 and 0.54 for predicting no change"}}, "known_limit": "Against measurements of liquid metals on crystals with a gap, this method's works of separation did worse than predicting no change. They are those of ideal, clean faces, and can be many times the measured ones, above all on diamond, SiC and nitrides.", "warnings": ["Only those faces of Ca₂GeO₄ that have small cells were tried, so it may have one of lower energy.", "Nothing tests how far the two crystals would react in time, or whether this interface could be grown. Other faces, endings or oxygen contents can give very different values."], "substrate": {"formula": "Ca2GeO4", "space_group": "Pnma", "lattice_lengths_A": [11.354, 6.769, 5.237], "face": "(100)", "cells_in_the_ending": 1, "outer_planes_before_relaxing": "Ca, O₂ at 0.6 Å, GeO at 1.4 Å, O at 2.0 Å", "on_the_relaxed_bare_face": "each element's outermost atom lies at a depth of 0.0 Å for Ca, 0.4 Å for O and 1.1 Å for Ge", "hse06_gap_eV": 5.45, "r2scan_rvv10_gap_without_spin_orbit_coupling_eV": 4.23, "spin_orbit_coupling_included": true, "bare_ionisation_energy_eV": 5.59, "bare_electron_affinity_eV": 0.13}, "film": {"formula": "Fe2B", "space_group": "I4/mcm", "lattice_lengths_A": [5.081, 5.081, 4.226], "face": "(101)", "cells_in_the_ending": 1, "outer_planes_before_relaxing": "FeB, Fe at 0.5 Å, FeB at 1.8 Å, Fe at 2.2 Å", "on_the_relaxed_bare_face": "each element's outermost atom lies at a depth of 0.0 Å for Fe and 0.4 Å for B", "note": "The lattice lengths are the unstrained crystal's, and the bare levels the strained film's.", "bare_work_function_eV": 4.23}, "fit": "2 cells of Fe₂B(101) on 1 of Ca₂GeO₄(100), with [010] along [001], in 35.5 Å² and 98 atoms; the film is strained by +3.1% and +2.4% in the plane and −3.0% along its normal", "values": {"electron_barrier_eV": 1.69, "hole_barrier_eV": 3.77, "work_of_separation_J_per_m2": 1.2, "shortest_distance_across_A": 2.01, "interface_dipole_eV": 2.41}, "standard_errors": {}, "definitions": {"electron_barrier_eV": "The substrate's conduction edge less the Fermi level.", "hole_barrier_eV": "The Fermi level less the substrate's valence edge.", "work_of_separation_J_per_m2": "The energy to part the interface into two relaxed slabs, with the film still strained.", "shortest_distance_across_A": "The shortest distance between an atom of the substrate and one of the film.", "interface_dipole_eV": "How far joining raises the film's levels against the substrate's, from where a common vacuum level puts them."}, "search": ["the learned potential PET-MAD, with D3's dispersion, relaxed 32 placings, and has a work of separation of 1.35 J/m² for this one", "Ca₂GeO₄ ends, before relaxing and in one cell of its face, in Ca, O₂ at 0.6 Å, GeO at 1.4 Å, O at 2.0 Å", "Fe₂B ends, before relaxing and in one cell of its face, in FeB, Fe at 0.5 Å, FeB at 1.8 Å, Fe at 2.2 Å", "the potential has no spin, and was given Cr in place of Fe", "in the search, ferromagnetic Fe₂B kept its bulk's structure throughout"], "other_endings": [], "bonding": "shortest distance across 2.01 Å (Fe–O, the film's atom first); contacts within 1.17 times their covalent radii and 0.7 Å of both atoms' shortest: Fe–O 2.8 per nm² at 2.01 Å, B–Ca 2.8 per nm² at 2.80 Å, Fe–Ca 11.3 per nm² at 3.04–3.26 Å", "structure": {"cell_A": [[5.237, 0.0, 0.0], [0.0, 6.769, 0.0], [0.0, 0.0, 46.08]], "symbols": "Ca O O Ge O O Ca Ca O O Ge O O Ca Ca O O Ge O O Ca Ca O O Ge O O Ca Ca O O Ge O O Ca Ca O O Ge O O Ca Ca O O Ge O O Ca Ca O O Ge O O Ca Fe B Fe Fe B Fe Fe B Fe Fe B Fe Fe B Fe Fe B Fe Fe B Fe Fe B Fe Fe B Fe Fe B Fe Fe B Fe Fe B Fe Fe B Fe Fe B Fe", "substrate_atoms": 56, "positions_from_the_learned_potential_A": [[2.79, 1.69, 6.52], [3.72, 3.6, 6.9], [3.72, 6.56, 6.91], [3.05, 5.08, 7.61], [1.34, 5.08, 7.81], [1.48, 1.69, 8.22], [0.05, 6.72, 8.72], [0.05, 3.43, 8.71], [3.82, 5.07, 9.24], [4.01, 1.69, 9.73], [2.27, 1.69, 9.84], [1.5, 3.08, 10.59], [1.5, 0.3, 10.6], [2.6, 5.08, 11.18], [5.2, 1.69, 11.86], [4.11, 3.68, 12.5], [4.11, 6.48, 12.5], [4.88, 5.08, 13.27], [1.39, 5.08, 13.31], [1.11, 1.69, 13.84], [2.62, 0.0, 14.36], [2.62, 3.38, 14.36], [4.13, 5.08, 14.89], [3.85, 1.69, 15.42], [0.36, 1.69, 15.46], [1.13, 3.09, 16.23], [1.13, 0.29, 16.23], [0.04, 5.08, 16.87], [2.66, 1.69, 17.54], [3.75, 3.68, 18.18], [3.75, 6.48, 18.18], [2.98, 5.08, 18.95], [1.23, 5.08, 18.99], [1.51, 1.69, 19.51], [0.0, 0.0, 20.04], [0.0, 3.38, 20.04], [3.73, 5.08, 20.57], [4.0, 1.69, 21.1], [2.26, 1.69, 21.14], [1.49, 3.09, 21.91], [1.49, 0.29, 21.91], [2.58, 5.08, 22.55], [5.23, 1.68, 23.21], [4.13, 3.67, 23.78], [4.12, 6.48, 23.82], [4.88, 5.07, 24.53], [1.38, 5.06, 24.76], [1.19, 1.65, 25.25], [2.7, 0.02, 25.74], [2.69, 3.31, 25.65], [4.08, 5.03, 26.14], [3.96, 1.72, 26.58], [0.42, 1.67, 26.87], [1.26, 2.98, 27.7], [1.12, 0.23, 27.62], [0.3, 4.93, 27.73], [0.99, 4.45, 39.56], [4.49, 3.09, 39.3], [3.61, 5.12, 39.04], [0.12, 6.45, 37.98], [4.49, 1.71, 37.72], [0.12, 3.73, 37.46], [3.61, 5.07, 36.41], [4.49, 0.33, 36.15], [3.61, 2.35, 35.89], [0.12, 3.69, 34.83], [4.49, 5.71, 34.57], [2.74, 4.35, 34.31], [3.61, 2.3, 33.26], [4.49, 4.33, 33.0], [3.61, 6.35, 32.73], [2.74, 4.3, 31.68], [4.49, 2.94, 31.42], [0.12, 4.97, 31.16], [3.61, 6.3, 30.11], [4.49, 1.56, 29.85], [3.61, 3.58, 29.58], [3.61, 1.07, 39.56], [1.87, 6.48, 39.3], [0.99, 1.73, 39.04], [2.74, 3.07, 37.98], [1.87, 5.09, 37.72], [2.74, 0.35, 37.46], [0.99, 1.69, 36.41], [1.87, 3.71, 36.15], [0.99, 5.73, 35.89], [2.74, 0.3, 34.83], [1.87, 2.33, 34.57], [0.12, 0.97, 34.31], [0.99, 5.69, 33.26], [1.87, 0.94, 33.0], [0.99, 2.97, 32.73], [0.12, 0.92, 31.68], [1.87, 6.33, 31.42], [2.74, 1.58, 31.16], [0.99, 2.92, 30.11], [1.87, 4.94, 29.85], [0.99, 0.2, 29.58]], "relaxed_positions_A": [[2.79, 1.69, 6.52], [3.72, 3.6, 6.9], [3.72, 6.56, 6.91], [3.05, 5.08, 7.61], [1.34, 5.08, 7.81], [1.48, 1.69, 8.22], [0.05, 6.72, 8.72], [0.05, 3.43, 8.71], [3.82, 5.07, 9.24], [4.01, 1.69, 9.73], [2.27, 1.69, 9.84], [1.5, 3.08, 10.59], [1.5, 0.3, 10.6], [2.6, 5.08, 11.18], [5.2, 1.69, 11.86], [4.11, 3.68, 12.5], [4.11, 6.48, 12.5], [4.88, 5.08, 13.27], [1.39, 5.08, 13.31], [1.11, 1.69, 13.84], [2.62, 0.0, 14.36], [2.62, 3.38, 14.36], [4.13, 5.08, 14.89], [3.85, 1.69, 15.42], [0.36, 1.69, 15.46], [1.13, 3.09, 16.23], [1.13, 0.29, 16.23], [0.04, 5.08, 16.87], [2.66, 1.69, 17.54], [3.75, 3.68, 18.18], [3.75, 6.48, 18.18], [2.98, 5.08, 18.95], [1.23, 5.08, 18.99], [1.51, 1.69, 19.51], [0.0, 0.0, 20.04], [0.0, 3.38, 20.04], [3.73, 5.08, 20.57], [4.0, 1.69, 21.1], [2.26, 1.69, 21.14], [1.49, 3.09, 21.91], [1.49, 0.29, 21.91], [2.58, 5.08, 22.55], [5.22, 1.68, 23.22], [4.13, 3.67, 23.77], [4.12, 6.47, 23.8], [4.89, 5.06, 24.54], [1.39, 5.06, 24.7], [1.2, 1.65, 25.19], [2.69, 0.01, 25.73], [2.67, 3.32, 25.67], [4.1, 5.04, 26.14], [3.95, 1.69, 26.54], [0.41, 1.69, 26.79], [1.19, 3.05, 27.59], [1.1, 0.25, 27.58], [0.2, 4.99, 27.85], [1.02, 4.44, 39.64], [4.52, 3.08, 39.38], [3.64, 5.1, 39.12], [0.15, 6.44, 38.06], [4.52, 1.7, 37.8], [0.15, 3.72, 37.54], [3.64, 5.06, 36.49], [4.52, 0.31, 36.23], [3.64, 2.34, 35.97], [0.15, 3.67, 34.91], [4.52, 5.7, 34.65], [2.77, 4.35, 34.37], [3.64, 2.3, 33.32], [4.53, 4.34, 33.05], [3.63, 6.35, 32.77], [2.78, 4.28, 31.77], [4.54, 2.9, 31.44], [0.11, 4.94, 31.1], [3.63, 6.36, 30.13], [4.51, 1.65, 30.04], [3.48, 3.57, 29.69], [3.64, 1.05, 39.64], [1.9, 6.46, 39.38], [1.02, 1.72, 39.12], [2.77, 3.06, 38.06], [1.9, 5.08, 37.8], [2.77, 0.33, 37.54], [1.02, 1.67, 36.49], [1.9, 3.7, 36.23], [1.02, 5.72, 35.97], [2.77, 0.29, 34.91], [1.9, 2.31, 34.65], [0.15, 0.95, 34.37], [1.01, 5.69, 33.3], [1.91, 0.96, 33.06], [1.02, 2.97, 32.76], [0.18, 0.89, 31.76], [1.87, 6.31, 31.42], [2.72, 1.6, 31.16], [0.97, 2.92, 29.97], [1.95, 5.09, 30.04], [1.04, 0.36, 29.58]], "largest_force_eV_per_A": 0.05}, "run_times": ["structure search with the learned potential PET-MAD and D3 (98 atoms): 163 s on 16 vCPUs (AMD EPYC).", "r²SCAN+rVV10 potentials and edges of a bulk crystal in our DFT code (28 atoms): 8 s on 16 vCPUs (AMD EPYC).", "HSE06 band edges of a bulk crystal in our DFT code (28 atoms): 22 s on 60 vCPUs (AMD EPYC).", "r²SCAN+rVV10 relaxation of a slab in our DFT code, 3 runs (42 to 98 atoms): 78 to 887 s each on 16 vCPUs (AMD EPYC).", "r²SCAN+rVV10 single point of a slab in our DFT code, 3 runs (42 to 98 atoms): 81 to 1,081 s each on 16 vCPUs (AMD EPYC, Intel Xeon)."]}